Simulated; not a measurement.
{"property": "segregation of a dopant, solute or vacancy to a planar fault", "host": "Au", "host_structure": "fcc", "fault": "intrinsic stacking fault on (1 1 1)", "guest": "interstitial F", "series": ["Interstitials at the intrinsic stacking fault on (1 1 1) in fcc Au"], "definition": "A segregation energy is that of the cell with the guest at a site, less that with it at the reference, 11.4 Å from the fault's middle. A negative one means that the fault binds the guest.", "method": "r²SCAN in VASP 6.6.1, with plane waves and PAW, in a fixed periodic cell of 132 sites, in which the faults lie 26 Å apart and the guest 10.1 Å from its images. The learned potential PET-MAD, which knows no charge, relaxed 11 starts, in the empty spheres near the fault and far from it. r²SCAN relaxed every atom from 6 starts, among them the potential's lowest forms, with no shake to break a start's symmetry. It took the PAW files Au and F, and our own optimiser moved the atoms. Any Bader charges are critic2's, on VASP's grid, and any moments are within the PAW spheres. The plane waves had a cutoff of 500 eV, with Gaussian smearing of 0.2 eV, and energies are taken to zero width. It was relaxed on 4×4×1 k-points, and its energy is on 6×6×2. Each final structure was run with and without spin, on the coarser mesh, and the lower state kept. PBEsol and RPBE repeated the main sites as single points on r²SCAN's structures, at 500 and 500 eV. The structures were scaled by 0.989 for PBEsol and 1.017 for RPBE, which brings the pure host to that functional's own volume. There is no spin–orbit coupling, and no vibration or temperature. Neighbours are listed out to 3.56 Å, or to 1.22 times the nearest one's distance if that is more. The clean fault's and the perfect crystal's values are from smaller cells, with their own meshes and cutoffs.", "known_errors": "These segregation energies haven't been checked against measurements. Wider or longer cells, or denser k-meshes, moved the energies of ten substitutional solutes in nonmagnetic elemental metals by 0.005 eV (5%) on average, and at most by 0.02. Larger cells weren't tried in compounds. A search with three times the starts and no symmetry changed one of 13 cases drawn at random, none of them an interstitial, by over 0.01 eV. That was Ni in TiN, by 0.06, which can leave its site in several directions. A metal's expansion is an estimate, corrected by the finer mesh's stress and a guessed stiffness, and can differ by 0.05 Å from its relaxed structure's. Any checks and tests that are quoted were made in another program, our DFT code, on like cells. On six nonmagnetic solutes in metals, the two programs' segregation energies differed on average by 0.005 eV (6%) in r²SCAN, and 0.006 (9%) in PBEsol and RPBE.", "segregation_energy_on_the_lowest_site_found_in_the_fault's_own_layers_eV": {"r2SCAN": -0.02, "PBEsol": 0.002, "RPBE": 0.011}, "agreement": "The methods disagree on the sign. They span 0.031, or 282% of their mean size.", "sites": [{"height_ang": 0.02, "segregation_energy_eV": {"r2SCAN": -0.02, "PBEsol": 0.002, "RPBE": 0.011}, "r2SCAN": {"neighbours_ang": "3 Au at 2.398, 3 Au at 2.414, 3 Au at 3.487, 3 Au at 3.509", "bader_charge_e": -0.7, "segregation_on_the_coarser_mesh_eV": -0.05}}, {"height_ang": 0.74, "segregation_energy_eV": {"r2SCAN": 0.031}, "r2SCAN": {"neighbours_ang": "3 Au at 2.251, 1 Au at 2.349, 1 Au at 2.940, 3 Au at 3.256, 6 Au at 3.511", "bader_charge_e": -0.7, "segregation_on_the_coarser_mesh_eV": -0.02}}, {"height_ang": 2.97, "segregation_energy_eV": {"r2SCAN": 0.001}, "r2SCAN": {"neighbours_ang": "4 Au at 2.253, 2 Au at 3.329, 1 Au at 3.342, 2 Au at 3.385, 2 Au at 3.394, 2 Au at 3.403, 3 Au at 3.461", "bader_charge_e": -0.7, "segregation_on_the_coarser_mesh_eV": -0.002}}, {"height_ang": 4.23, "segregation_energy_eV": {"r2SCAN": 0.002}, "r2SCAN": {"neighbours_ang": "4 Au at 2.252, 3 Au at 3.331, 6 Au at 3.384, 3 Au at 3.467", "bader_charge_e": -0.7, "segregation_on_the_coarser_mesh_eV": 0.005}}, {"height_ang": -11.39, "role": "the reference", "stands_at_eV": 0.0, "r2SCAN": {"neighbours_ang": "1 Au at 2.249, 3 Au at 2.257, 1 Au at 3.329, 2 Au at 3.346, 2 Au at 3.360, 2 Au at 3.373, 2 Au at 3.385, 3 Au at 3.484", "bader_charge_e": -0.7}}, {"height_ang": 11.93, "segregation_energy_eV": {"r2SCAN": 0.281}, "r2SCAN": {"neighbours_ang": "3 Au at 2.390, 3 Au at 2.404, 1 Au at 3.464, 2 Au at 3.489, 2 Au at 3.501, 1 Au at 3.530, 1 Au at 3.540", "bader_charge_e": -0.7, "segregation_on_the_coarser_mesh_eV": 0.276}}], "relaxation_volume_at_the_reference_from_the_cell's_pressure_r2SCAN_ang3": 18.9, "clean_fault_r2SCAN": {"energy_mJ_per_m2": 30.9, "expansion_along_the_normal_ang": 0.04, "volume_for_each_site_ang3": 17.6}, "perfect_crystal_r2SCAN": {"space_group": "Fm-3m (225)", "unstrained_cell_to_which_the_indices_refer": {"a_ang": 4.127, "b_ang": 4.127, "c_ang": 4.127, "alpha": 90.0, "beta": 90.0, "gamma": 90.0}, "bulk_modulus_at_fixed_shape_and_sites_GPa": 155}, "structures_r2SCAN": {"about": "The atoms are those nearest the guest, in Å from it, with z along the fault's normal.", "cell_ang": [[8.754, -5.054, 0.0], [0.0, 10.108, 0.0], [0.0, 0.0, 26.255]], "at_a_height_of_0.02_ang": ["F 0.000 0.000 0.000", "Au -1.694 -0.978 1.388", "Au 1.694 -0.978 1.388", "Au 0.000 1.956 1.388", "Au 1.679 0.969 -1.439", "Au 0.000 -1.939 -1.439", "Au -1.679 0.969 -1.439", "Au 2.848 1.644 1.158", "Au 0.000 -3.289 1.158", "Au -2.848 1.644 1.158", "Au -2.852 -1.647 -1.211", "Au 2.852 -1.647 -1.211", "Au 0.000 3.293 -1.211", "Au 1.453 0.839 3.605", "Au 0.000 -1.678 3.605", "Au -1.453 0.839 3.605", "Au -1.455 -0.840 -3.661", "Au 1.455 -0.840 -3.661", "Au 0.000 1.680 -3.661", "Au 2.991 -3.417 1.189", "Au -1.464 4.299 1.189", "Au 1.464 -4.290 -1.241", "Au -2.983 3.413 -1.241", "Au -2.991 -1.727 3.693", "Au 2.991 -1.727 3.693", "Au 0.000 3.454 3.693", "Au 2.988 1.725 -3.740", "Au 0.000 -3.451 -3.740", "Au -2.988 1.725 -3.740"], "at_the_reference": ["F 0.000 0.000 0.000", "Au -0.019 -0.011 -2.249", "Au 1.804 -1.056 0.848", "Au -0.012 2.090 0.848", "Au -1.817 -1.049 0.835", "Au 2.826 1.632 0.657", "Au -0.008 -3.281 0.656", "Au -2.846 1.634 0.656", "Au 1.422 2.503 -1.733", "Au 2.879 -0.020 -1.733", "Au 1.447 -2.505 -1.734", "Au -1.446 2.506 -1.734", "Au -1.470 -2.507 -1.735", "Au -2.907 -0.020 -1.735", "Au 1.437 0.830 3.060", "Au -0.009 -1.672 3.058", "Au -1.453 0.828 3.058", "Au 1.539 0.889 -4.274", "Au -0.011 -1.798 -4.282", "Au -1.562 0.890 -4.282", "Au 3.037 -3.457 0.641", "Au -1.475 4.358 0.641", "Au 3.004 -1.741 3.196", "Au -0.006 3.473 3.196", "Au -3.014 -1.740 3.188", "Au 4.336 2.503 -1.754", "Au 2.893 -1.682 -4.122", "Au -0.011 3.346 -4.122", "Au -2.915 -1.683 -4.123", "Au -0.009 -5.030 -1.754"]}, "run_times": ["r²SCAN relaxation of the perfect crystal, in VASP (1 atoms): 424 s on 16 vCPUs (AMD EPYC).", "r²SCAN relaxation of a fault, with single points of it and of the perfect crystal, in VASP (11 atoms): 1,993 s on 32 vCPUs (AMD EPYC).", "a search of a guest's sites and forms on the learned potential PET-MAD (132 atoms): 40 s on 16 vCPUs (AMD EPYC).", "r²SCAN runs of the wide cell without a guest, in VASP, 2 runs (132 atoms): 7,513 to 9,597 s each on 32 vCPUs (AMD EPYC).", "r²SCAN relaxation and single point of a guest at one site, in VASP, 6 runs (133 atoms): 20,102 to 48,187 s each on 32 vCPUs (AMD EPYC, Intel Xeon).", "PBEsol search for the perfect crystal's volume, in VASP (1 atoms): 59 s on 16 vCPUs (Intel Xeon).", "PBEsol single points on r²SCAN's structures, in VASP, 2 runs (133 atoms): 7,819 to 17,340 s each on 32 vCPUs (AMD EPYC).", "RPBE search for the perfect crystal's volume, in VASP (1 atoms): 77 s on 16 vCPUs (Intel Xeon).", "RPBE single points on r²SCAN's structures, in VASP, 2 runs (133 atoms): 7,693 to 19,755 s each on 32 vCPUs (AMD EPYC)."]}